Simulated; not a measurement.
{"formula": "RbCuMgTe2", "space_group": "Cmme", "property": "band gap", "method": {"name": "HSE06, without phonons or spin–orbit coupling, but for the values that name the coupling", "program": "dft", "known_error": "In our tests on 80 compounds of Cu or Ag, HSE06 missed the measured gap by 0.35 eV on average, and was usually too narrow."}, "notes": ["The change that spin–orbit coupling makes to the gap is from HSE06 made self-consistent with it.", "Coordinates of k are in the reciprocal axes of the conventional cell."], "structure": {"cell": {"a": 6.644, "b": 15.23, "c": 6.335}, "sites": [["Rb", "4g", 0, 0.25, 0.2357], ["Cu", "4c", 0, 0, 0], ["Mg", "4b", 0.25, 0, 0.5], ["Te", "8m", 0, 0.114, 0.7315]], "relaxed_in": "r²SCAN+rVV10", "starting_structure": "a guess, made by putting other elements into a known structure and scaling its cell"}, "values": {"band_gap_eV": 2.93, "gap_type": "indirect", "valence_top_at": "zone-boundary point k = (0, 0, 0.5)", "conduction_bottom_at": "Γ", "least_direct_gap_eV": 3.11, "least_direct_gap_at": "zone-boundary point k = (0, 1, 0)", "band_gap_with_spin_orbit_eV": 2.82, "least_direct_gap_with_spin_orbit_eV": 2.98}, "ground_state": {"method": "r²SCAN+rVV10", "program": "dft", "energy_above_hull_meV_per_atom": 81, "band_gap_eV": 2.3, "band_gap_with_spin_orbit_eV": 2.23, "magnetic_order": "none"}, "run_times": {"this_property": ["HSE06 single point with band energies, 2 runs (10 atoms): 18 s (3×3×3 k-mesh, bands at 2 k-points) and 52 s (36 k-points, bands at 4 k-points) on 16 vCPUs (Intel Xeon).", "HSE06+SOC single point with band energies (10 atoms, 3×3×3 k-mesh, bands at 2 k-points): 1.9 min on 32 vCPUs (Intel Xeon).", "Together these used 79 vCPU-minutes."]}}